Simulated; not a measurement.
{"material": "P-3m1 BaMg₂Sb₂(0001) on R3m InSe(0001)", "family": "junctions of semiconductors and insulators", "design": {"substrate": "InSe R3m", "film": "BaMg2Sb2", "fit": 1}, "method": "One abrupt interface between two stoichiometric slabs in vacuum, at 0 K, with the film strained to the substrate. Indices are on the axes of each space group's standard setting. Each crystal was relaxed beforehand in r²SCAN+rVV10 in VASP. The learned potential PET-MAD ranked its faces and endings, and with D3 chose the arrangement, and but for magnetic metals and some other magnets set the film's thinning and inner displacements and each slab's far face, which DFT holds as they are. r²SCAN+rVV10 in our DFT code (PAW, 480 eV, dipole correction) relaxed up to 6 Å on each side of the interface, and the same atoms of each slab alone, for up to three pairs of endings. The values are those of the pair with the highest work of separation less the cost of its two cuts, which is the potential's less what the bare slabs gain in DFT. Band edges are those of the unstrained bulk crystals in HSE06, plus any spin–orbit shift from r²SCAN in VASP, lined up by the atoms' potentials in each slab's middle, and followed to the interface along any field there.", "check_against_measurements": {"summary": "The valence offsets were compared with published measurements on 103 pairs, whatever face was measured, and the conduction offsets on 40, many of them derived from measured gaps. They were 0.91 and 0.93 eV off (root mean square). Half of the valence offsets were within 0.38 eV, but 19 missed by over 1 eV, and the worst by 3.9 eV. Sorted afterwards, those with a face that is said to be made neutral by a partly filled plane, or with a warning of a field, did no better than predicting no change, and those with a gap of over 6 eV were about 1.2 eV off. The work and the dipole are unchecked. About a fifth of the library was added after this comparison: most of its magnets, ordered alloys and semimetals, every crystal of over 24 atoms, and those with Pr, Nd or a noble gas.", "properties": {"valence offset": {"bar": "missed, with a mean error in a change of 0.92 eV, against a bar of 0.35 and 1.76 for predicting no change", "least_change_taken_as_resolved": "0.95 eV"}, "conduction offset": {"bar": "missed, with a mean error in a change of 0.70 eV, against a bar of 0.35 and 1.42 for predicting no change", "least_change_taken_as_resolved": "0.95 eV"}}}, "known_limit": "Our DFT code often warns that a k-mesh, which is shifted off Γ, lacks the crystal's symmetry. For 107 bulk crystals with that warning, the HSE06 gaps were within 0.1 eV of VASP's. Its effect on the slabs is untested.", "warnings": ["Nothing tests how far the two crystals would react in time, or whether this interface could be grown. Other faces, endings or oxygen contents can give very different values."], "caution": "Some of these results are doubtful; see the notes after them.", "substrate": {"formula": "InSe", "space_group": "R3m", "lattice_lengths_A": [4.022, 4.022, 25.297], "face": "(0001)", "cells_in_the_ending": 1, "outer_planes_before_relaxing": "Se, In at 1.3 Å", "on_the_relaxed_bare_face": "each element's outermost atom lies at a depth of 0.0 Å for Se and 1.3 Å for In", "hse06_gap_eV": 1.12, "r2scan_rvv10_gap_without_spin_orbit_coupling_eV": 0.8, "spin_orbit_coupling_included": true, "bare_ionisation_energy_eV": 5.68, "bare_electron_affinity_eV": 4.55}, "film": {"formula": "BaMg2Sb2", "space_group": "P-3m1", "lattice_lengths_A": [4.776, 4.776, 8.149], "face": "(0001)", "cells_in_the_ending": 1, "outer_planes_before_relaxing": "Mg, Sb at 0.9 Å", "on_the_relaxed_bare_face": "each element's outermost atom lies at a depth of 0.0 Å for Mg, 0.6 Å for Sb and 3.0 Å for Ba", "note": "The lattice lengths are the unstrained crystal's, and the bare levels the strained film's.", "hse06_gap_eV": 1.17, "r2scan_rvv10_gap_without_spin_orbit_coupling_eV": 1.16, "spin_orbit_coupling_included": true, "bare_ionisation_energy_eV": 3.9, "bare_electron_affinity_eV": 2.73}, "fit": "3 cells of BaMg₂Sb₂(0001) on 4 of InSe(0001), with [01-10] along [1-210], in 56.0 Å² and 93 atoms; the film is strained by −2.8% and −2.8% in the plane and +1.8% along its normal", "values": {"valence_offset_eV": 1.48, "conduction_offset_eV": 1.53, "work_of_separation_J_per_m2": 0.32, "shortest_distance_across_A": 3.06, "interface_dipole_eV": -0.3, "alignment": "a broken gap (type III), with the lower conduction edge in InSe and the higher valence edge in BaMg₂Sb₂"}, "standard_errors": {"valence_offset_eV": 0.2, "conduction_offset_eV": 0.2, "interface_dipole_eV": 0.2}, "definitions": {"valence_offset_eV": "The film's valence edge less the substrate's.", "conduction_offset_eV": "The film's conduction edge less the substrate's.", "work_of_separation_J_per_m2": "The energy to part the interface into two relaxed slabs, with the film still strained.", "shortest_distance_across_A": "The shortest distance between an atom of the substrate and one of the film.", "interface_dipole_eV": "How far joining raises the film's levels against the substrate's, from where a common vacuum level puts them.", "standard_errors": "Rough allowances for tied endings, a field in a slab, charge in r²SCAN's bands or a semimetal's gap on the k-mesh. They aren't statistical, and leave out the method's own error."}, "search": ["the learned potential PET-MAD, with D3's dispersion, relaxed 32 placings, and has a work of separation of 0.44 J/m² for this one", "InSe ends, before relaxing and in one cell of its face, in Se, In at 1.3 Å", "BaMg₂Sb₂ ends, before relaxing and in one cell of its face, in Mg, Sb at 0.9 Å"], "other_endings": [], "bonding": "shortest distance across 3.06 Å (Mg–Se, the film's atom first); contacts within 1.17 times their covalent radii and 0.7 Å of both atoms' shortest: none", "structure": {"cell_A": [[8.044, 0.0, 0.0], [-4.022, 6.966, 0.0], [0.0, 0.0, 61.44]], "symbols": "Se In In Se Se In In Se Se In In Se Se In In Se Se In In Se Se In In Se Se In In Se Se In In Se Se In In Se Se In In Se Se In In Se Se In In Se Mg Sb Ba Sb Mg Mg Sb Ba Sb Mg Mg Sb Ba Sb Mg Mg Sb Ba Sb Mg Mg Sb Ba Sb Mg Mg Sb Ba Sb Mg Mg Sb Ba Sb Mg Mg Sb Ba Sb Mg Mg Sb Ba Sb Mg", "substrate_atoms": 48, "positions_from_the_learned_potential_A": [[2.02, 3.49, 6.92], [0.0, 2.33, 8.19], [-0.0, 2.32, 10.98], [4.02, 0.0, 12.25], [-0.0, 2.32, 15.36], [2.01, 1.16, 16.63], [2.01, 1.16, 19.42], [0.0, 2.32, 20.69], [2.01, 1.16, 23.79], [-0.0, 0.0, 25.04], [-2.0, 3.55, 27.85], [2.08, 1.05, 29.15], [4.03, 0.01, 6.92], [-2.01, 5.81, 8.19], [-2.01, 5.81, 10.98], [2.01, 3.48, 12.25], [-2.01, 5.81, 15.36], [0.0, 4.64, 16.63], [0.0, 4.64, 19.42], [-2.01, 5.81, 20.69], [-0.0, 4.64, 23.79], [-2.02, 3.49, 25.05], [-4.01, 6.95, 27.84], [0.01, 4.63, 29.21], [-2.01, 3.49, 6.92], [4.03, 2.33, 8.19], [4.02, 2.32, 10.98], [8.04, 0.0, 12.25], [4.02, 2.32, 15.36], [6.03, 1.16, 16.63], [6.03, 1.16, 19.42], [4.02, 2.32, 20.69], [6.03, 1.16, 23.79], [0.01, 6.96, 25.05], [1.95, 3.42, 27.84], [6.1, 1.25, 29.15], [0.0, 0.01, 6.92], [2.02, 5.81, 8.19], [2.01, 5.81, 10.98], [6.03, 3.48, 12.25], [2.01, 5.81, 15.36], [4.02, 4.64, 16.63], [4.02, 4.64, 19.42], [2.01, 5.81, 20.69], [4.02, 4.64, 23.79], [2.0, 3.47, 25.04], [0.08, 6.91, 27.85], [3.92, 4.62, 29.14], [5.35, 4.64, 54.52], [6.69, 2.32, 53.9], [-0.01, 4.64, 51.57], [5.35, 4.64, 49.34], [6.69, 2.32, 48.43], [5.35, 4.64, 46.42], [6.69, 2.32, 45.51], [-0.01, 4.64, 43.27], [5.35, 4.64, 41.04], [6.69, 2.32, 40.13], [5.35, 4.64, 38.12], [6.69, 2.32, 37.21], [-0.01, 4.64, 34.97], [-2.64, 4.64, 32.74], [6.67, 2.26, 31.9], [1.32, 6.96, 54.52], [2.67, 4.64, 53.9], [8.03, 0.0, 51.57], [1.33, 6.96, 49.34], [2.67, 4.64, 48.43], [1.33, 6.96, 46.42], [2.67, 4.64, 45.51], [4.01, 6.96, 43.27], [1.33, 6.96, 41.04], [2.67, 4.64, 40.13], [1.33, 6.96, 38.12], [2.67, 4.64, 37.21], [4.01, 6.96, 34.9], [1.31, 6.92, 32.74], [2.74, 4.65, 31.9], [1.32, 2.32, 54.52], [-1.36, 6.96, 53.9], [4.01, 2.32, 51.57], [1.33, 2.32, 49.34], [-1.35, 6.96, 48.43], [1.33, 2.32, 46.42], [-1.35, 6.96, 45.51], [4.01, 2.32, 43.27], [1.33, 2.32, 41.04], [-1.35, 6.96, 40.13], [1.33, 2.32, 38.12], [-1.35, 6.96, 37.21], [4.01, 2.32, 34.9], [1.31, 2.36, 32.74], [2.64, 0.05, 31.89]], "relaxed_positions_A": [[2.02, 3.49, 6.92], [0.0, 2.33, 8.19], [0.0, 2.32, 10.98], [4.02, 0.0, 12.25], [0.0, 2.32, 15.36], [2.01, 1.16, 16.63], [2.01, 1.16, 19.42], [0.0, 2.32, 20.69], [2.01, 1.16, 23.79], [-0.0, 0.0, 25.06], [-2.0, 3.51, 27.84], [2.05, 1.1, 29.13], [4.03, 0.01, 6.92], [-2.01, 5.81, 8.19], [-2.01, 5.81, 10.98], [2.01, 3.48, 12.25], [-2.01, 5.81, 15.36], [0.0, 4.64, 16.63], [0.0, 4.64, 19.42], [-2.01, 5.81, 20.69], [0.0, 4.64, 23.79], [-2.02, 3.5, 25.05], [-4.02, 6.96, 27.85], [0.01, 4.64, 29.16], [-2.01, 3.49, 6.92], [4.03, 2.33, 8.19], [4.02, 2.32, 10.98], [8.04, 0.0, 12.25], [4.02, 2.32, 15.36], [6.03, 1.16, 16.63], [6.03, 1.16, 19.42], [4.02, 2.32, 20.69], [6.03, 1.16, 23.79], [0.01, 6.97, 25.05], [1.98, 3.46, 27.84], [6.07, 1.21, 29.13], [0.0, 0.01, 6.92], [2.02, 5.81, 8.19], [2.01, 5.81, 10.98], [6.03, 3.48, 12.25], [2.01, 5.81, 15.36], [4.02, 4.64, 16.63], [4.02, 4.64, 19.42], [2.01, 5.81, 20.69], [4.02, 4.64, 23.79], [2.0, 3.47, 25.05], [0.04, 6.94, 27.84], [3.97, 4.63, 29.14], [5.35, 4.64, 54.51], [6.69, 2.32, 53.89], [-0.01, 4.65, 51.55], [5.36, 4.64, 49.32], [6.7, 2.32, 48.41], [5.36, 4.64, 46.41], [6.7, 2.32, 45.5], [-0.01, 4.64, 43.26], [5.36, 4.64, 41.02], [6.7, 2.32, 40.11], [5.36, 4.64, 38.11], [6.7, 2.32, 37.2], [-0.01, 4.64, 34.99], [-2.65, 4.64, 32.68], [6.68, 2.28, 31.94], [1.33, 6.97, 54.51], [2.67, 4.64, 53.89], [8.04, 0.0, 51.55], [1.33, 6.97, 49.32], [2.67, 4.64, 48.41], [1.34, 6.97, 46.41], [2.68, 4.64, 45.5], [4.02, 6.97, 43.26], [1.33, 6.97, 41.02], [2.67, 4.64, 40.11], [1.34, 6.97, 38.11], [2.68, 4.64, 37.2], [4.02, 6.96, 34.95], [1.31, 6.93, 32.68], [2.72, 4.64, 31.94], [1.33, 2.32, 54.51], [-1.35, 6.96, 53.89], [4.02, 2.32, 51.55], [1.33, 2.32, 49.32], [-1.35, 6.97, 48.41], [1.34, 2.32, 46.41], [-1.34, 6.97, 45.5], [4.02, 2.32, 43.26], [1.33, 2.32, 41.02], [-1.35, 6.97, 40.11], [1.34, 2.32, 38.11], [-1.34, 6.97, 37.2], [4.02, 2.32, 34.95], [1.32, 2.36, 32.68], [2.65, 0.03, 31.94]], "largest_force_eV_per_A": 0.011}, "notes_on_the_results": {"warnings": ["The slab of InSe carries a field, by which its levels are put 0.12 eV lower at the interface than in its middle. The values are less sure for that.", "In r²SCAN's narrower gaps the two crystals' bands overlap, so charge that passes between them may make the offsets too small."]}, "run_times": ["structure search with the learned potential PET-MAD and D3 (93 atoms): 107 s on 16 vCPUs (AMD EPYC).", "r²SCAN+rVV10 potentials and edges of a bulk crystal in our DFT code, 2 runs (4 to 5 atoms): 6 to 8 s each on 16 vCPUs (AMD EPYC, Intel Xeon).", "HSE06 band edges of a bulk crystal in our DFT code, 2 runs (4 to 5 atoms): 8 to 13 s each on 16 vCPUs (AMD EPYC).", "r²SCAN+rVV10 relaxation of a slab in our DFT code, 3 runs (45 to 93 atoms): 28 to 222 s each on 16 vCPUs (Intel Xeon).", "r²SCAN+rVV10 single point of a slab in our DFT code, 3 runs (45 to 93 atoms): 49 to 403 s each on 16 vCPUs (Intel Xeon)."]}